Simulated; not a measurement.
{"formula": "Ti2Ni2Ga", "space_group": "P4_2/mnm", "property": "plasma frequency and Fermi velocity", "method": {"name": "r²SCAN", "program": "The DFT code and BoltzTraP2 26.3.1", "known_error": "In our tests on 28 metals, its plasma frequencies missed the measured ones by 13% in the median and were mostly too high, most of all in the magnets Fe and FeSn, at 1.7 and 2.6 times the measured."}, "notes": ["BoltzTraP2 interpolated the bands from 1264 irreducible k-points. The sums over the Fermi surface are at 300 K, without spin–orbit coupling. The plasma frequency is Drude's, unscreened. All electrons are taken to have one mean free path λ, which isn't calculated. Correlations that make electrons heavier are left out."], "structure": {"cell": {"a": 6.648, "c": 6.168}, "sites": [["Ti", "4f", 0.1559, 0.1559, 0], ["Ti", "4g", 0.3139, 0.6861, 0], ["Ni", "8j", 0.3712, 0.3712, 0.2164], ["Ga", "4d", 0, 0.5, 0.25]], "relaxed_in": "r²SCAN", "starting_structure": "a guess, made by putting other elements into another crystal's structure, and relaxing or resizing it with learned potentials"}, "values": {"plasma_frequency_eV": 3.08, "rms_fermi_velocity_1e5_m_per_s": 2.75, "resistivity_times_mean_free_path_1e-16_ohm_m2": 15.0, "lowest_plasma_frequency_eV": 2.22, "highest_plasma_frequency_eV": 4.31, "resistivity_times_mean_free_path_along_best_axis_1e-16_ohm_m2": 8.02, "resistivity_times_mean_free_path_along_worst_axis_1e-16_ohm_m2": 26.6}, "ground_state": {"method": "r²SCAN", "program": "dft", "energy_above_hull_meV_per_atom": 0, "magnetic_order": "none"}, "notes_on_the_results": {"notes": ["The plasma frequency is 2.22 eV in the ab plane and 4.31 along c, with a root mean square of 3.08. On their own k-mesh, these sums have 0.65 states per eV and atom at the Fermi level.", "The resistivity times λ is 26.6 × 10⁻¹⁶ Ω m² in the ab plane and 8.02 along c, with a harmonic mean of 15.0."]}, "run_times": {"this_property": ["r²SCAN single point with band energies, 10 runs (20 atoms, 180 k-points): from 16 s (bands at 36 k-points) to 2.0 min (bands at 320 k-points) on 16 vCPUs, summing to 9.1 min.", "BoltzTraP2, band interpolation and Boltzmann transport, 5 runs (20 atoms, 10 bands): from 3 s (36 irreducible k-points) to 16 s (1,264 irreducible k-points) on 4 vCPUs (AMD EPYC), summing to 31 s.", "Together these used 2.5 vCPU-hours."]}}